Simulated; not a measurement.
{"material": "P4₂/mnm TiO₂(100) on I4₁/amd Mg₂NF(001)", "family": "junctions of semiconductors and insulators", "design": {"substrate": "Mg2NF", "film": "TiO2", "fit": 1}, "method": "One abrupt interface between two stoichiometric slabs in vacuum, at 0 K, with the film strained to the substrate. Indices are on the axes of each space group's standard setting. Each crystal was relaxed beforehand in r²SCAN+rVV10 in VASP. The learned potential PET-MAD ranked its faces and endings, and with D3 chose the arrangement, and but for magnetic metals and some other magnets set the film's thinning and inner displacements and each slab's far face, which DFT holds as they are. r²SCAN+rVV10 in our DFT code (PAW, 480 eV, dipole correction) relaxed up to 6 Å on each side of the interface, and the same atoms of each slab alone, for up to three pairs of endings. The values are those of the pair with the highest work of separation less the cost of its two cuts, which is the potential's less what the bare slabs gain in DFT. Band edges are those of the unstrained bulk crystals in HSE06, plus any spin–orbit shift from r²SCAN in VASP, lined up by the atoms' potentials in each slab's middle, and followed to the interface along any field there.", "check_against_measurements": {"summary": "The valence offsets were compared with published measurements on 103 pairs, whatever face was measured, and the conduction offsets on 40, many of them derived from measured gaps. They were 0.91 and 0.93 eV off (root mean square). Half of the valence offsets were within 0.38 eV, but 19 missed by over 1 eV, and the worst by 3.9 eV. Sorted afterwards, those with a face that is said to be made neutral by a partly filled plane, or with a warning of a field, did no better than predicting no change, and those with a gap of over 6 eV were about 1.2 eV off. The work and the dipole are unchecked. About a fifth of the library was added after this comparison: most of its magnets, ordered alloys and semimetals, every crystal of over 24 atoms, and those with Pr, Nd or a noble gas.", "properties": {"valence offset": {"bar": "missed, with a mean error in a change of 0.92 eV, against a bar of 0.35 and 1.76 for predicting no change", "least_change_taken_as_resolved": "0.95 eV"}, "conduction offset": {"bar": "missed, with a mean error in a change of 0.70 eV, against a bar of 0.35 and 1.42 for predicting no change", "least_change_taken_as_resolved": "0.95 eV"}}}, "known_limit": "Our DFT code often warns that a k-mesh, which is shifted off Γ, lacks the crystal's symmetry. For 107 bulk crystals with that warning, the HSE06 gaps were within 0.1 eV of VASP's. Its effect on the slabs is untested.", "warnings": ["Nothing tests how far the two crystals would react in time, or whether this interface could be grown. Other faces, endings or oxygen contents can give very different values."], "substrate": {"formula": "Mg2NF", "space_group": "I4_1/amd", "lattice_lengths_A": [4.156, 4.156, 9.986], "face": "(001)", "cells_in_the_ending": 1, "outer_planes_before_relaxing": "Mg, NF at 0.4 Å, Mg at 0.7 Å, Mg at 2.5 Å", "on_the_relaxed_bare_face": "each element's outermost atom lies at a depth of 0.0 Å for Mg, 0.1 Å for F and 0.3 Å for N", "hse06_gap_eV": 3.67, "r2scan_rvv10_gap_without_spin_orbit_coupling_eV": 2.93, "spin_orbit_coupling_included": false, "bare_ionisation_energy_eV": 4.92, "bare_electron_affinity_eV": 1.25}, "film": {"formula": "TiO2", "space_group": "P4_2/mnm", "lattice_lengths_A": [4.587, 4.587, 2.957], "face": "(100)", "cells_in_the_ending": 1, "outer_planes_before_relaxing": "O, Ti at 0.9 Å, O at 1.8 Å, O at 2.3 Å", "on_the_relaxed_bare_face": "each element's outermost atom lies at a depth of 0.0 Å for O and 1.0 Å for Ti", "note": "The lattice lengths are the unstrained crystal's, and the bare levels the strained film's.", "hse06_gap_eV": 3.37, "r2scan_rvv10_gap_without_spin_orbit_coupling_eV": 2.21, "spin_orbit_coupling_included": false, "bare_ionisation_energy_eV": 8.34, "bare_electron_affinity_eV": 4.97}, "fit": "4 cells of TiO₂(100) on 3 of Mg₂NF(001), with [001] along [110], in 51.8 Å² and 192 atoms; the film is strained by −0.6% and −3.9% in the plane and +2.9% along its normal", "values": {"valence_offset_eV": -1.63, "conduction_offset_eV": -1.92, "work_of_separation_J_per_m2": 1.14, "shortest_distance_across_A": 1.86, "interface_dipole_eV": 1.79, "alignment": "staggered (type II), with the lower conduction edge in TiO₂ and the higher valence edge in Mg₂NF"}, "standard_errors": {}, "definitions": {"valence_offset_eV": "The film's valence edge less the substrate's.", "conduction_offset_eV": "The film's conduction edge less the substrate's.", "work_of_separation_J_per_m2": "The energy to part the interface into two relaxed slabs, with the film still strained.", "shortest_distance_across_A": "The shortest distance between an atom of the substrate and one of the film.", "interface_dipole_eV": "How far joining raises the film's levels against the substrate's, from where a common vacuum level puts them."}, "search": ["the learned potential PET-MAD, with D3's dispersion, relaxed 32 placings, and has a work of separation of 1.16 J/m² for this one", "Mg₂NF ends, before relaxing and in one cell of its face, in Mg, NF at 0.4 Å, Mg at 0.7 Å, Mg at 2.5 Å", "TiO₂ ends, before relaxing and in one cell of its face, in O, Ti at 0.9 Å, O at 1.8 Å, O at 2.3 Å"], "other_endings": [], "bonding": "shortest distance across 1.86 Å (Ti–N, the film's atom first); contacts within 1.17 times their covalent radii and 0.7 Å of both atoms' shortest: Ti–N 1.9 per nm² at 1.86 Å, O–Mg 7.7 per nm² at 1.94–2.13 Å", "structure": {"cell_A": [[4.156, 4.156, 0.0], [-8.312, 4.156, 0.0], [0.0, 0.0, 51.84]], "symbols": "Mg N F Mg Mg N F Mg Mg N F Mg Mg N F Mg Mg N F Mg Mg N F Mg Mg N F Mg Mg N F Mg Mg N F Mg Mg N F Mg Mg N F Mg Mg N F Mg Mg N F Mg Mg N F Mg Mg N F Mg Mg N F Mg Mg N F Mg Mg N F Mg Mg N F Mg Mg N F Mg Mg N F Mg Mg N F Mg Mg N F Mg Mg N F Mg O Ti O O Ti O O Ti O O Ti O O Ti O O Ti O O Ti O O Ti O O Ti O O Ti O O Ti O O Ti O O Ti O O Ti O O Ti O O Ti O O Ti O O Ti O O Ti O O Ti O O Ti O O Ti O O Ti O O Ti O O Ti O O Ti O O Ti O O Ti O O Ti O O Ti O O Ti O O Ti O", "substrate_atoms": 96, "positions_from_the_learned_potential_A": [[-2.08, 6.23, 6.78], [-6.24, 4.16, 7.11], [-0.0, 6.23, 6.84], [-4.16, 4.15, 7.36], [-6.24, 4.16, 9.2], [-4.16, 4.16, 9.58], [-2.08, 6.23, 9.64], [-4.16, 6.23, 9.97], [-4.16, 4.16, 11.71], [-0.0, 6.23, 12.08], [-6.23, 4.16, 12.08], [-2.08, 6.23, 12.45], [-0.0, 6.23, 14.21], [-2.08, 6.23, 14.58], [-4.16, 4.16, 14.58], [-2.08, 4.16, 14.95], [-2.08, 6.23, 16.7], [-6.23, 4.16, 17.07], [-0.0, 6.23, 17.07], [-4.16, 4.16, 17.44], [-6.23, 4.16, 19.2], [-4.16, 4.16, 19.57], [-2.08, 6.23, 19.57], [-4.16, 6.23, 19.94], [-4.16, 4.16, 21.75], [0.02, 6.22, 21.99], [-6.23, 4.16, 21.89], [-2.09, 6.25, 22.31], [-0.01, 6.23, 24.12], [-2.06, 6.25, 24.34], [-4.16, 4.17, 24.18], [-2.15, 4.2, 24.79], [2.07, 2.08, 6.78], [2.07, 4.16, 7.11], [-4.16, 6.23, 6.84], [4.15, 4.15, 7.36], [2.08, 4.16, 9.2], [4.15, 4.16, 9.58], [-6.24, 6.23, 9.64], [-0.0, 2.08, 9.97], [-4.16, 8.31, 11.71], [-4.16, 6.23, 12.08], [2.08, 4.16, 12.08], [2.08, 2.08, 12.45], [-4.16, 6.23, 14.21], [2.08, 2.08, 14.58], [4.16, 4.16, 14.58], [-6.23, 4.16, 14.95], [2.08, 2.08, 16.7], [2.08, 4.16, 17.07], [-4.16, 6.23, 17.07], [0.0, 0.0, 17.44], [2.08, 4.16, 19.2], [-4.16, 8.31, 19.57], [2.08, 2.08, 19.57], [0.0, 2.08, 19.94], [-0.01, 0.01, 21.7], [-4.18, 6.27, 22.04], [2.07, 4.15, 22.09], [-6.26, 6.21, 22.5], [-4.13, 6.27, 24.24], [-6.2, 6.2, 24.63], [-4.13, 8.28, 24.88], [-6.11, 4.08, 25.0], [-2.08, 2.08, 6.78], [-2.08, 4.16, 7.11], [-0.0, 2.08, 6.84], [-0.0, 4.15, 7.36], [-2.08, 4.16, 9.2], [-0.0, 4.16, 9.58], [-2.08, 2.08, 9.64], [-0.0, 6.23, 9.97], [-0.0, 4.16, 11.71], [-0.0, 2.08, 12.08], [-2.08, 4.16, 12.08], [-2.08, 2.08, 12.45], [-0.0, 2.08, 14.21], [-2.08, 2.08, 14.58], [-0.0, 4.16, 14.58], [2.08, 4.16, 14.95], [-2.08, 2.08, 16.7], [-2.08, 4.16, 17.07], [-0.0, 2.08, 17.07], [0.0, 4.16, 17.44], [-2.08, 4.16, 19.2], [-0.0, 4.16, 19.57], [-2.08, 2.08, 19.57], [-4.16, 2.08, 19.94], [0.01, 4.14, 21.71], [0.01, 2.07, 22.07], [-2.08, 4.16, 21.91], [-2.04, 2.09, 22.41], [-0.02, 2.07, 24.5], [-2.13, 2.12, 24.46], [-0.02, 4.17, 24.6], [2.04, 4.2, 24.86], [-3.61, 7.73, 45.06], [-4.27, 6.3, 44.11], [-2.37, 6.5, 43.35], [-5.04, 7.09, 42.65], [-0.6, 0.56, 41.81], [-3.27, 5.31, 40.94], [-3.78, 7.91, 40.32], [-4.21, 6.25, 39.44], [-2.54, 6.66, 38.54], [-5.13, 7.18, 37.97], [-0.57, 0.54, 37.08], [-3.28, 5.32, 36.18], [-3.8, 7.92, 35.61], [-4.21, 6.25, 34.72], [-2.54, 6.66, 33.82], [-5.13, 7.18, 33.25], [-0.57, 0.54, 32.36], [-3.26, 5.32, 31.43], [-3.8, 7.92, 30.8], [-4.22, 6.26, 29.97], [-2.44, 6.56, 29.09], [-4.95, 7.0, 28.36], [-0.6, 0.58, 27.77], [-2.92, 4.9, 26.61], [-0.5, 4.62, 45.06], [-1.15, 3.19, 44.11], [0.74, 3.39, 43.35], [-1.92, 3.97, 42.65], [-1.64, 5.75, 41.81], [-0.15, 2.2, 40.94], [-0.67, 4.79, 40.32], [-1.09, 3.13, 39.44], [0.58, 3.55, 38.54], [-2.02, 4.06, 37.97], [-1.61, 5.73, 37.08], [-0.17, 2.21, 36.18], [-0.69, 4.81, 35.61], [-1.09, 3.13, 34.72], [0.58, 3.55, 33.82], [-2.02, 4.06, 33.25], [-1.61, 5.73, 32.36], [-0.15, 2.2, 31.47], [-0.65, 4.81, 30.84], [-1.1, 3.16, 30.02], [0.69, 3.42, 29.12], [-1.85, 3.94, 28.52], [-1.63, 5.8, 27.67], [-0.07, 2.06, 26.74], [-5.69, 5.66, 45.06], [-6.34, 4.23, 44.11], [-4.45, 4.43, 43.35], [-7.12, 5.01, 42.65], [1.48, 2.63, 41.81], [-5.34, 3.24, 40.94], [-5.86, 5.83, 40.32], [-6.29, 4.17, 39.44], [-4.62, 4.59, 38.54], [-7.21, 5.1, 37.97], [1.5, 2.61, 37.08], [-5.36, 3.25, 36.18], [-5.88, 5.84, 35.61], [-6.29, 4.17, 34.72], [-4.62, 4.59, 33.82], [-7.21, 5.1, 33.25], [1.5, 2.61, 32.36], [-5.36, 3.24, 31.44], [-5.87, 5.85, 30.8], [-6.29, 4.19, 29.99], [-4.5, 4.48, 29.15], [-7.04, 4.94, 28.39], [1.46, 2.63, 27.62], [-5.24, 3.22, 26.78], [-2.58, 2.54, 45.06], [0.93, 5.26, 44.11], [-1.33, 1.31, 43.35], [0.15, 6.05, 42.65], [-3.71, 3.67, 41.81], [1.93, 4.28, 40.94], [-2.74, 2.72, 40.32], [0.98, 5.21, 39.44], [-1.5, 1.47, 38.54], [0.06, 6.14, 37.97], [-3.69, 3.65, 37.08], [1.91, 4.28, 36.18], [-2.76, 2.73, 35.61], [0.98, 5.21, 34.72], [-1.5, 1.47, 33.82], [0.06, 6.14, 33.25], [-3.69, 3.65, 32.36], [1.92, 4.28, 31.44], [-2.78, 2.7, 30.82], [1.0, 5.17, 30.0], [-1.38, 1.36, 29.18], [0.21, 5.94, 28.34], [-3.68, 3.63, 27.78], [2.02, 4.23, 26.82]], "relaxed_positions_A": [[-2.08, 6.23, 6.78], [-6.24, 4.16, 7.11], [-0.0, 6.23, 6.84], [-4.16, 4.15, 7.36], [-6.24, 4.16, 9.2], [-4.16, 4.16, 9.58], [-2.08, 6.23, 9.64], [-4.16, 6.23, 9.97], [-4.16, 4.16, 11.71], [0.0, 6.23, 12.08], [-6.23, 4.16, 12.08], [-2.08, 6.23, 12.45], [0.0, 6.23, 14.21], [-2.08, 6.23, 14.58], [-4.16, 4.16, 14.58], [-2.08, 4.16, 14.95], [-2.08, 6.23, 16.7], [-6.23, 4.16, 17.07], [0.0, 6.23, 17.07], [-4.16, 4.16, 17.44], [-6.23, 4.16, 19.2], [-4.16, 4.16, 19.57], [-2.08, 6.23, 19.57], [-4.16, 6.23, 19.94], [-4.16, 4.15, 21.73], [0.02, 6.22, 22.0], [-6.25, 4.16, 21.95], [-2.09, 6.24, 22.33], [-0.02, 6.25, 24.11], [-2.07, 6.22, 24.34], [-4.25, 4.2, 24.22], [-2.19, 4.24, 24.86], [2.07, 2.08, 6.78], [2.07, 4.16, 7.11], [-4.16, 6.23, 6.84], [4.15, 4.15, 7.36], [2.08, 4.16, 9.2], [4.15, 4.16, 9.58], [-6.24, 6.23, 9.64], [-0.0, 2.08, 9.97], [-4.16, 8.31, 11.71], [-4.16, 6.23, 12.08], [2.08, 4.16, 12.08], [2.08, 2.08, 12.45], [-4.16, 6.23, 14.21], [2.08, 2.08, 14.58], [4.16, 4.16, 14.58], [-6.23, 4.16, 14.95], [2.08, 2.08, 16.7], [2.08, 4.16, 17.07], [-4.16, 6.23, 17.07], [0.0, 0.0, 17.44], [2.08, 4.16, 19.2], [-4.16, 8.31, 19.57], [2.08, 2.08, 19.57], [0.0, 2.08, 19.94], [-0.02, 0.01, 21.75], [-4.23, 6.25, 22.07], [2.09, 4.12, 22.42], [-6.26, 6.2, 22.29], [-4.11, 6.25, 24.26], [-6.1, 6.1, 25.23], [-4.21, 8.31, 24.62], [-6.06, 3.92, 25.14], [-2.08, 2.08, 6.78], [-2.08, 4.16, 7.11], [-0.0, 2.08, 6.84], [-0.0, 4.15, 7.36], [-2.08, 4.16, 9.2], [-0.0, 4.16, 9.58], [-2.08, 2.08, 9.64], [-0.0, 6.23, 9.97], [0.0, 4.16, 11.71], [0.0, 2.08, 12.08], [-2.08, 4.16, 12.08], [-2.08, 2.08, 12.45], [0.0, 2.08, 14.21], [-2.08, 2.08, 14.58], [0.0, 4.16, 14.58], [2.08, 4.16, 14.95], [-2.08, 2.08, 16.7], [-2.08, 4.16, 17.07], [0.0, 2.08, 17.07], [0.0, 4.16, 17.44], [-2.08, 4.16, 19.2], [0.0, 4.16, 19.57], [-2.08, 2.08, 19.57], [-4.16, 2.08, 19.94], [0.01, 4.17, 21.73], [0.03, 2.08, 22.12], [-2.08, 4.18, 21.88], [-2.05, 2.15, 22.44], [-0.08, 2.12, 24.56], [-2.15, 2.24, 24.48], [0.1, 4.14, 24.57], [2.05, 4.41, 24.88], [-3.59, 7.72, 45.05], [-4.24, 6.29, 44.09], [-2.34, 6.49, 43.33], [-5.01, 7.08, 42.64], [-0.57, 0.54, 41.8], [-3.24, 5.3, 40.93], [-3.76, 7.9, 40.3], [-4.18, 6.23, 39.42], [-2.51, 6.65, 38.53], [-5.11, 7.17, 37.96], [-0.55, 0.52, 37.06], [-3.25, 5.31, 36.17], [-3.77, 7.91, 35.6], [-4.18, 6.23, 34.7], [-2.51, 6.65, 33.81], [-5.11, 7.17, 33.24], [-0.55, 0.52, 32.34], [-3.28, 5.35, 31.47], [-3.81, 7.95, 30.75], [-4.22, 6.27, 29.93], [-2.39, 6.53, 29.15], [-4.86, 6.95, 28.28], [-0.58, 0.59, 27.8], [-2.93, 4.91, 26.65], [-0.47, 4.6, 45.05], [-1.12, 3.17, 44.09], [0.77, 3.37, 43.33], [-1.9, 3.96, 42.64], [-1.61, 5.74, 41.8], [-0.12, 2.18, 40.93], [-0.64, 4.78, 40.3], [-1.07, 3.12, 39.42], [0.61, 3.53, 38.53], [-1.99, 4.05, 37.96], [-1.58, 5.72, 37.06], [-0.14, 2.19, 36.17], [-0.66, 4.79, 35.6], [-1.07, 3.12, 34.7], [0.61, 3.53, 33.81], [-1.99, 4.05, 33.24], [-1.58, 5.72, 32.34], [-0.15, 2.2, 31.53], [-0.67, 4.82, 30.87], [-1.07, 3.13, 30.06], [0.67, 3.42, 29.26], [-1.83, 3.91, 28.51], [-1.59, 5.74, 27.74], [-0.07, 1.99, 26.68], [-5.66, 5.64, 45.05], [-6.32, 4.21, 44.09], [-4.42, 4.41, 43.33], [-7.09, 5.0, 42.64], [1.51, 2.62, 41.8], [-5.32, 3.22, 40.93], [-5.83, 5.82, 40.3], [-6.26, 4.16, 39.42], [-4.59, 4.57, 38.53], [-7.18, 5.09, 37.96], [1.53, 2.6, 37.06], [-5.33, 3.23, 36.17], [-5.85, 5.83, 35.6], [-6.26, 4.16, 34.7], [-4.59, 4.57, 33.81], [-7.18, 5.09, 33.24], [1.53, 2.6, 32.34], [-5.37, 3.27, 31.47], [-5.88, 5.86, 30.77], [-6.28, 4.2, 29.96], [-4.47, 4.46, 29.16], [-6.97, 4.88, 28.3], [1.79, 2.34, 27.01], [-5.21, 3.16, 26.81], [-2.55, 2.52, 45.05], [0.96, 5.25, 44.09], [-1.31, 1.29, 43.33], [0.18, 6.04, 42.64], [-3.69, 3.66, 41.8], [1.96, 4.26, 40.93], [-2.72, 2.7, 40.3], [1.01, 5.2, 39.42], [-1.47, 1.45, 38.53], [0.09, 6.13, 37.96], [-3.66, 3.64, 37.06], [1.94, 4.27, 36.17], [-2.74, 2.71, 35.6], [1.01, 5.2, 34.7], [-1.47, 1.45, 33.81], [0.09, 6.13, 33.24], [-3.66, 3.64, 32.34], [1.94, 4.28, 31.51], [-2.76, 2.73, 30.87], [1.01, 5.03, 29.95], [-1.36, 1.35, 29.22], [0.24, 5.92, 28.36], [-3.64, 3.59, 27.81], [2.07, 4.2, 26.81]], "largest_force_eV_per_A": 0.061}, "run_times": ["structure search with the learned potential PET-MAD and D3 (192 atoms): 366 s on 16 vCPUs (AMD EPYC).", "r²SCAN+rVV10 potentials and edges of a bulk crystal in our DFT code, 2 runs (6 to 8 atoms): 4 s each on 16 vCPUs (AMD EPYC).", "HSE06 band edges of a bulk crystal in our DFT code, 2 runs (6 to 8 atoms): 4 to 6 s each on 16 vCPUs (AMD EPYC).", "r²SCAN+rVV10 relaxation of a slab in our DFT code, 3 runs (96 to 192 atoms): 56 to 504 s each on 16 vCPUs (AMD EPYC).", "r²SCAN+rVV10 single point of a slab in our DFT code, 3 runs (96 to 192 atoms): 56 to 303 s each on 16 vCPUs (AMD EPYC, Intel Xeon)."]}